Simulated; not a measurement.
{"property": "how strain changes a point defect's energies", "host": "zinc-blende BN", "formula": "BN", "defect": "S on a site of N paired with S on a site of N", "symbol": "S_N–S_N", "method": "Plane-wave PAW DFT, in a supercell of 256 sites with one k-point away from Γ, Gaussian smearing of 0.01 eV and no symmetry, at 0 K and without vibrations, dispersion or spin–orbit coupling. Each charge starts from its own lowest site, structure and spin, which a search of many sites, rebonded shapes and random moves had found in r²SCAN and HSE06, without strain and with an older build. HSE06 relaxed the atoms to 0.005 eV/Å without strain, and to 0.01 at each strain of the series. DD-r²SCAN and r²SCAN each moved the atoms again, without strain. Each method has its own lattice and elastic constants, and its cutoff's middle is 510 eV in HSE06, 570 eV in DD-r²SCAN and 570 eV in r²SCAN. DD-r²SCAN is a dielectric-dependent global hybrid on r²SCAN, whose 22.4% of exact exchange is the inverse of r²SCAN's optical permittivity. G₀W₀ gives only the slope of the host's gap, on r²SCAN's orbitals and lattice and among 6×6×6 k-points. Each relaxed cell was searched for lower electronic states. A strained one starts from the unstrained structure and magnetic order, so another form may come lower under strain. Dipoles come from the stress less the perfect supercell's, averaged over the defect's own symmetry. Charged formation energies have Kumagai and Oba's correction, with r²SCAN's static permittivity and its slope in the strain. Their dipoles take the band edge's own slope, in place of the program's estimated offset.", "known_error": "Against measurements, and as a share of their mean size, HSE06 missed the volumes of 12 dopants in Si, Ge, GaAs and diamond by 20% on average, the pressure shifts of 16 levels in Si, Ge, GaAs and InP by 19%, and the traceless dipoles of 6 defects in Si and diamond by 26%, with every clear sign right. Most of those levels' shifts are largely the band's own. No other host was checked, and so no oxide or nitride.", "definitions": "Strain and stress are positive in tension. The conventional cell's a lies along x and its b in the plane of x and y, and tensors are listed as xx, yy, zz, yz, xz and xy. The elastic dipole is minus the formation energy's slope in the strain, with the atoms' chemical potentials fixed. The relaxation volume is that energy's slope in the pressure, where 1 Å³ is 6.24 meV/GPa. It's the crystal's change of volume at a fixed number of sites. An atom's listed neighbours are only its nearest, and may leave out bonds that are over about a tenth longer. A charged defect's values depend on where its electrons go, and have the Fermi level tied to the valence band's top unless they name the conduction band. Where a strain splits either edge, dipoles and slopes take its mean, while the series takes the highest valence state and the lowest conduction one. Under biaxial strain the crystal is a film on the named plane with a free face, and under uniaxial stress a bar along the named direction with free sides, both by linear elasticity. Slopes are for the printed orientation under each equivalent plane or direction. The series takes at each sign the one that lowers the energy most, as if the defect could turn. Each charge is oriented and turned by itself, so the difference of two charges' printed slopes needn't be a level's.", "notes": ["At the charge +2: In the search this pair lay above its separated parts at every Fermi level, so it isn't bound, and would last only while they can't move."], "host_crystal": {"space_group": "F-43m", "a_b_c_Å": {"HSE06": [3.596, 3.596, 3.596], "DD-r²SCAN": [3.592, 3.592, 3.592], "r²SCAN": [3.61, 3.61, 3.61]}, "volume_per_atom_Å3": {"HSE06": 5.81, "DD-r²SCAN": 5.79, "r²SCAN": 5.88}, "bulk_modulus_GPa": {"HSE06": 404, "DD-r²SCAN": 411, "r²SCAN": 390}, "elastic_constants_in_HSE06_GPa": {"C11": 841, "C12": 186, "C44": 482}, "band_gap_eV": {"HSE06": 5.8, "DD-r²SCAN": 6.7, "r²SCAN": 5.0}, "gap_under_pressure_meV_per_GPa": {"HSE06": 3.3, "DD-r²SCAN": 3.8, "r²SCAN": 3.3, "G₀W₀": 5.0}, "dipole_to_add_per_unit_charge_for_the_conduction_band_in_HSE06_eV": [1.3, 1.3, 1.3, 0.0, 0.0, 0.0]}, "states": [{"charge": 2, "net_spin_μB": 0, "structure_in_HSE06": {"point_group_within_0.04_Å": "mm2", "in_words": "One S has 4 B at 1.77 to 1.80 Å, and lies on a site of N, which in the perfect crystal has 4 neighbours at a mean 1.56 Å. A second has the same distances.", "nearest_atoms_Å": ["S -0.93 0.00 -0.93", "S 0.93 0.00 0.93", "B 0.00 1.19 0.00", "B -1.95 1.04 -1.95", "B 1.95 1.04 1.95", "B 0.14 -1.03 -1.94", "B -1.94 -1.03 0.14", "B 1.94 -1.03 -0.14", "B -0.14 -1.03 1.94"]}, "Bader_charges_and_volumes_in_HSE06": "S -1.40 e and 13.4 Å³; S -1.40 e and 13.4 Å³; the perfect host's B +2.24 e and 1.5 Å³; the perfect host's N -2.24 e and 10.1 Å³", "elastic_dipole_eV": {"HSE06": [46.9, 47.5, 46.9, 0.0, -1.5, 0.0], "DD-r²SCAN": [48.0, 48.5, 48.0, 0.0, -1.5, 0.0], "r²SCAN": [46.6, 47.2, 46.6, 0.0, -1.5, 0.0]}, "relaxation_volume_Å3": {"HSE06": 18.7, "DD-r²SCAN": 18.8, "r²SCAN": 19.2}, "relaxation_volume_with_the_Fermi_level_at_the_conduction_band_Å3": {"HSE06": 19.7, "DD-r²SCAN": 20.0, "r²SCAN": 20.3}, "slopes_of_the_formation_energy": {"meV_per_%_of_biaxial_strain": {"(0 0 1), (1 0 0)": {"HSE06": -737, "DD-r²SCAN": -758, "r²SCAN": -741}, "(0 1 0)": {"HSE06": -728, "DD-r²SCAN": -750, "r²SCAN": -732}}, "meV_per_%_of_strain_under_uniaxial_stress": {"[1 1 0], [1 -1 0], [0 1 1], [0 1 -1]": {"HSE06": -372, "DD-r²SCAN": -383, "r²SCAN": -372}, "[1 0 -1]": {"HSE06": -382, "DD-r²SCAN": -394, "r²SCAN": -383}, "[1 0 1]": {"HSE06": -353, "DD-r²SCAN": -364, "r²SCAN": -354}}}}, {"charge": 0, "net_spin_μB": 0, "structure_in_HSE06": {"point_group_within_0.04_Å": "1", "in_words": "One S has 3 B at 1.76 to 1.77 Å, and lies on a site of N, which in the perfect crystal has 4 neighbours at a mean 1.56 Å. One S has 4 B at 1.73 to 1.79 Å, and lies on a site of N, which in the perfect crystal has 4 neighbours at a mean 1.56 Å. One B lies between the sites, with 2 N at 1.49 to 1.50 Å, 1 B at 1.63 Å and 1 S at 1.73 Å. A site of B, which in the perfect crystal has 4 neighbours at a mean 1.56 Å, is empty, with 2 S at 1.55 to 1.58 Å and 2 N at 1.68 to 1.69 Å from its middle. The host's other largest moves are B by 0.39 Å.", "nearest_atoms_Å": ["S 0.98 0.60 -0.96", "B -0.23 -0.89 0.18", "S -0.84 0.58 0.85", "N -0.83 -1.25 -1.12", "N 1.04 -1.30 0.88", "B -1.49 -1.91 0.19", "B 2.02 1.63 0.02", "B -0.02 1.62 -2.01", "B -1.88 -0.39 1.91", "B 2.01 -0.41 -2.00", "B -1.84 1.62 -0.21", "B 0.22 1.63 1.84"]}, "Bader_charges_and_volumes_in_HSE06": "S -1.35 e and 13.7 Å³; S -1.48 e and 13.3 Å³; B +1.28 e and 2.9 Å³", "elastic_dipole_eV": {"HSE06": [51.0, 54.5, 55.7, -1.7, 0.0, 4.9], "DD-r²SCAN": [52.5, 56.0, 57.4, -1.5, 0.1, 5.1], "r²SCAN": [50.5, 53.7, 55.5, -1.6, -0.2, 4.6]}, "relaxation_volume_Å3": {"HSE06": 21.3, "DD-r²SCAN": 21.6, "r²SCAN": 21.8}, "slopes_of_the_formation_energy": {"meV_per_%_of_biaxial_strain": {"(0 0 1)": {"HSE06": -809, "DD-r²SCAN": -838, "r²SCAN": -808}, "(0 1 0)": {"HSE06": -827, "DD-r²SCAN": -858, "r²SCAN": -832}, "(1 0 0)": {"HSE06": -876, "DD-r²SCAN": -908, "r²SCAN": -879}}, "meV_per_%_of_strain_under_uniaxial_stress": {"[1 1 0]": {"HSE06": -457, "DD-r²SCAN": -473, "r²SCAN": -452}, "[1 -1 0]": {"HSE06": -360, "DD-r²SCAN": -373, "r²SCAN": -360}, "[1 0 -1], [1 0 1]": {"HSE06": -417, "DD-r²SCAN": -433, "r²SCAN": -419}, "[0 1 1]": {"HSE06": -425, "DD-r²SCAN": -443, "r²SCAN": -426}, "[0 1 -1]": {"HSE06": -459, "DD-r²SCAN": -473, "r²SCAN": -457}}}}], "levels": [{"transition": "(+2/0)", "above_the_valence_band_eV": {"HSE06": 5.21, "DD-r²SCAN": 5.71, "r²SCAN": 4.57}, "growth_of_its_distance_from_the_valence_band_meV_per_GPa": {"HSE06": 8, "DD-r²SCAN": 9, "r²SCAN": 8}, "growth_of_its_distance_from_the_conduction_band_meV_per_GPa": {"HSE06": -5, "DD-r²SCAN": -5, "r²SCAN": -5}}], "agreement_of_the_methods": "Each of the defect's volumes and slopes has 3 methods. Of the 18 that aren't close to zero, they agree on every sign, and their range is a median 3% of the largest size. They agree on the order of the charges' volumes.", "series_in_HSE06": {"hydrostatic_pressure": {"volume_change_%": [-1.5, 0.0, 1.5], "pressure_GPa": [6.24, 0.0, -5.89], "band_gap_eV": [5.824, 5.805, 5.784], "charge_+2": {"change_in_formation_energy_meV": [714, 0, -697], "the_same_at_the_conduction_band_meV": [753, 0, -738], "mean_distance_from_S_to_its_4_nearest_B_Å": [1.776, 1.785, 1.794]}, "charge_0": {"change_in_formation_energy_meV": [813, 0, -799], "mean_distance_from_S_to_its_3_nearest_B_Å": [1.761, 1.768, 1.776], "mean_distance_from_S_to_its_4_nearest_B_Å": [1.76, 1.768, 1.777]}, "(+2/0)_above_the_valence_band_eV": [5.261, 5.212, 5.161]}, "biaxial_strain_on_(0 0 1)_unless_another_is_named": {"strain_%": [-2.0, -1.0, 0.0, 1.0, 2.0], "stress_GPa": [-20.32, -9.8, 0.0, 9.12, 17.6], "volume_change_per_unit_strain": 1.56, "band_gap_eV": [5.566, 5.687, 5.805, 5.522, 5.257], "rise_of_the_valence_top_beyond_its_mean_slope_meV": [110, 52, 0, 95, 186], "what_spin–orbit_coupling_would_add_to_that_rise_meV": [-1, -1, 0, -8, -7], "charge_+2": {"plane": ["(0 1 0)", "(0 1 0)", null, "(0 0 1)", "(0 0 1)"], "change_in_formation_energy_meV": [1706, 839, 0, -538, -1072], "the_same_at_the_conduction_band_meV": [1229, 604, 0, -1103, -2167], "mean_distance_from_S_to_its_4_nearest_B_Å": [1.768, 1.777, 1.785, 1.795, 1.804]}, "charge_0": {"plane": ["(0 0 1)", "(0 0 1)", null, "(1 0 0)", "(1 0 0)"], "change_in_formation_energy_meV": [1626, 812, 0, -874, -1741], "mean_distance_from_S_to_its_3_nearest_B_Å": [1.753, 1.76, 1.768, 1.776, 1.784], "mean_distance_from_S_to_its_4_nearest_B_Å": [1.749, 1.758, 1.768, 1.779, 1.79]}, "(+2/0)_above_the_valence_band_eV": [5.172, 5.198, 5.212, 5.044, 4.878]}, "uniaxial_stress_along_[1 1 0]_unless_another_is_named": {"strain_%": [-1.0, 0.0, 1.0], "stress_GPa": [-9.84, 0.0, 9.25], "volume_change_per_unit_strain": 0.79, "band_gap_eV": [5.718, 5.805, 5.655], "rise_of_the_valence_top_beyond_its_mean_slope_meV": [53, 0, 47], "what_spin–orbit_coupling_would_add_to_that_rise_meV": [-7, 0, -7], "charge_+2": {"direction": ["[1 0 1]", null, "[1 0 -1]"], "change_in_formation_energy_meV": [463, 0, -284], "the_same_at_the_conduction_band_meV": [290, 0, -583], "mean_distance_from_S_to_its_4_nearest_B_Å": [1.782, 1.785, 1.79]}, "charge_0": {"direction": ["[1 -1 0]", null, "[0 1 -1]"], "change_in_formation_energy_meV": [363, 0, -464], "mean_distance_from_S_to_its_3_nearest_B_Å": [1.763, 1.768, 1.771], "mean_distance_from_S_to_its_4_nearest_B_Å": [1.763, 1.768, 1.774]}, "(+2/0)_above_the_valence_band_eV": [5.162, 5.212, 5.122]}}, "run_times": ["HSE06 relaxation and search for lower states of the perfect supercell, in the DFT code (256 atoms): 29 s on one H200.", "HSE06 relaxation and search for lower states, in the DFT code, 2 runs (256 atoms): 33 to 43 s each on one H100.", "HSE06 relaxations and searches for lower states under strain of the perfect supercell, in the DFT code, 3 runs (256 atoms): 44 to 54 s each on one H100.", "HSE06 relaxations and searches for lower states under strain of the perfect supercell, in the DFT code, 5 runs (256 atoms): 42 to 103 s each on one H200.", "HSE06 relaxations and searches for lower states under strain, in the DFT code, 2 runs (256 atoms): 177 to 188 s each on one H100.", "DD-r²SCAN relaxation and search for lower states of the perfect supercell, in the DFT code (256 atoms): 29 s on one H200.", "DD-r²SCAN relaxation and search for lower states, in the DFT code, 2 runs (256 atoms): 33 to 49 s each on one H100.", "r²SCAN relaxation and search for lower states of the perfect supercell, in the DFT code (256 atoms): 100 s on 8 vCPUs (AMD EPYC).", "r²SCAN relaxation and search for lower states, in the DFT code, 2 runs (256 atoms): 143 to 146 s each on 8 vCPUs (AMD EPYC 9755)."]}